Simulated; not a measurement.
{"formula": "Na2Ba4Tc2O11", "space_group": "Amm2", "property": "magnetic ground state among collinear orders", "method": {"name": "r²SCAN", "program": "dft", "known_error": "On insulators without a U in our tests, it told rightly whether a magnet has a net moment or is an antiferromagnet in 124 of 135, missed measured ordered moments by 0.4 μB on average, and gave an order to 9 of 22 that really have none. Its competing phases and elements may have used any of our builds. Put on one zero, their energies agreed within 0.13 meV per atom in nine of ten, but about one magnetic run in fifty ended in another state."}, "notes": ["The moments are spins alone, and a site's is that within a sphere whose radius is about 0.4 of its atom's shortest bond. That holds only a third to three quarters of a 4d or 5d ion's spin.", "A label such as Tc1 counts that element's sites, in the structure's order."], "caution": "Some of these results are doubtful; see the notes after them.", "structure": {"cell": {"a": 8.566, "b": 8.13, "c": 8.374}, "sites": [["Na", "2a", 0, 0, 0], ["Na", "2b", 0.5, 0, 0.4747], ["Ba", "8f", 0.2228, 0.2478, 0.2541], ["Tc", "2a", 0, 0, 0.5047], ["Tc", "2b", 0.5, 0, 0.9983], ["O", "2a", 0, 0, 0.2694], ["O", "2a", 0, 0, 0.7326], ["O", "2b", 0.5, 0, 0.2077], ["O", "4c", 0.2311, 0, 0.5074], ["O", "4c", 0.2775, 0, 0.979], ["O", "4d", 0, 0.2277, 0.4979], ["O", "4e", 0.5, 0.1994, 0.8948]], "relaxed_in": "r²SCAN", "starting_structure": "a guess, made by putting other elements into another crystal's structure, and relaxing or resizing it with learned potentials"}, "values": {"magnetic_order": "ferromagnetic", "kind_of_order_is_decided_in_this_method": false, "net_moment_μB_per_formula_unit": 2.0, "magnetisation_T": 0.08, "site_moments_μB": {"Tc1": 0.51, "Tc2": 0.43, "O1": 0.06, "O2": 0.06, "O4": 0.05, "O5": 0.06, "O7": 0.04}, "list_of_orders": [{"order": "parallel spins", "energy_meV_per_magnetic_atom": 0}, {"order": "spins opposed in all of the Tc1–Tc1 pairs at 5.84 Å, all of the Tc1–Tc2 pairs at 5.91 Å and none at 5.95 Å", "energy_meV_per_magnetic_atom": 0.1}, {"order": "spins opposed in all of the Tc1–Tc1 pairs at 5.84 Å, half of the Tc1–Tc2 pairs at 5.91 Å and half at 5.95 Å", "energy_meV_per_magnetic_atom": 2.0}]}, "ground_state": {"method": "r²SCAN", "program": "dft", "energy_above_hull_meV_per_atom": 0}, "notes_on_the_results": {"notes": ["By their coarse meshes of k-points, the list's energies can be several meV off.", "The magnetic order is undecided, since the lowest states are too close to rank with confidence. One of them has opposed spins and no net moment, and the values are for another.", "This is the lowest state found from 11 collinear starts. The list's distances and energies, per Tc, are from rougher runs with fewer k-points, on the structure relaxed from parallel spins. With the full k-points, and relaxed only where that promised a gain, the best other state lies 0.1 meV per Tc higher. The gap depends on the order: in r²SCAN and on the same k-points, another state, with opposed spins and no net moment, has a gap that is 0.26 eV wider. The list leaves out further states, from +2.4 up.", "Without a U, the gap in r²SCAN of a compound with moments on an open d shell can be several times too narrow."]}}